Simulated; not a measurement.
{"material": "I4/mmm WSi₂(110) on Imma MgB₇(001)", "family": "metals on semiconductors and insulators", "design": {"substrate": "MgB7", "film": "WSi2", "fit": 1}, "method": "One abrupt interface between two stoichiometric slabs in vacuum, at 0 K, with the film strained to the substrate. Indices are on the axes of each space group's standard setting. Each crystal was relaxed beforehand in r²SCAN+rVV10 in VASP. The learned potential PET-MAD ranked its faces and endings, and with D3 chose the arrangement, and but for magnetic metals and some other magnets set the film's thinning and inner displacements and each slab's far face, which DFT holds as they are. r²SCAN+rVV10 in our DFT code (PAW, 480 eV, dipole correction) relaxed up to 6 Å on each side of the interface, and the same atoms of each slab alone, for up to three pairs of endings. The values are those of the pair with the highest work of separation less the cost of its two cuts, which is the potential's less what the bare slabs gain in DFT. Band edges are those of the unstrained bulk crystals in HSE06, plus any spin–orbit shift from r²SCAN in VASP, lined up by the atoms' potentials in each slab's middle, and followed to the interface along any field there.", "check_against_measurements": {"summary": "The barriers were compared with published measurements on 249 pairs, whatever face was measured and with a pair's two barriers related by its measured gap, and were 0.45 eV off for electrons and 0.53 for holes (root mean square), with the largest misses on wide gaps. Their differences between two substrates under one metal beat predicting none, though for electrons only narrowly without the gaps of over 5 eV, but those between two metals on one substrate didn't: they were 0.44 eV off against 0.38, though 70% of those measured at 0.2 eV or more had the right sign. The works were compared with those of 62 pairs, mostly from liquid drops on ceramics or glass and then raised by 28% (the median by which the solid metals' calculated surface energies exceed their liquids' measured surface tensions), and were 0.76 J/m² too high on average, most of all on nitrides, SiC and diamond, and their differences were worse than predicting none (1.04 against 0.54 J/m²). The dipole is unchecked. Where two metals' barriers were calculated to differ by 0.65 eV or more, the measured difference was typically a third of that, so a ranking of metals is the calculation's, and may not hold in real contacts. The 25 electron barriers that were calculated at 0.6 eV or less, with 1.5 eV or more for holes, were 0.5 eV too low on average. About a fifth of the library was added after this comparison: most of its magnets, ordered alloys and semimetals, every crystal of over 24 atoms, and those with Pr, Nd or a noble gas. Eleven electron barriers with those metals, seven of them Cr's, were then 0.77 eV off, or 0.43 without Cr on BN, which was 2.2 eV too low. Three more were stopped unfinished.", "properties": {"electron barrier": {"bar": "missed, with an error in a change of substrate of 0.63 eV, against a bar of 0.40 and 1.31 for predicting no change", "least_change_taken_as_resolved": "0.65 eV"}, "hole barrier": {"bar": "missed, with an error in a change of substrate of 0.80 eV, against a bar of 0.40 and 1.71 for predicting no change", "least_change_taken_as_resolved": "0.8 eV"}}, "failed": {"a barrier's change between two metals on one substrate": "an error of 0.44 eV, against a bar of 0.40 and 0.38 for predicting no change", "work of separation": "an error in a change of 1.04 J/m², against a bar of 0.45 and 0.54 for predicting no change"}}, "known_limit": "Against measurements of liquid metals on crystals with a gap, this method's works of separation did worse than predicting no change. They are those of ideal, clean faces, and can be many times the measured ones, above all on diamond, SiC and nitrides. Our DFT code often warns that a k-mesh, which is shifted off Γ, lacks the crystal's symmetry. For 107 bulk crystals with that warning, the HSE06 gaps were within 0.1 eV of VASP's. Its effect on the slabs is untested.", "warnings": ["Only those faces of MgB₇ that have small cells were tried, so it may have one of lower energy.", "Nothing tests how far the two crystals would react in time, or whether this interface could be grown. Other faces, endings or oxygen contents can give very different values."], "caution": "Some of these results are doubtful; see the notes after them.", "substrate": {"formula": "MgB7", "space_group": "Imma", "lattice_lengths_A": [5.954, 10.416, 8.092], "face": "(001)", "cells_in_the_ending": 1, "outer_planes_before_relaxing": "Mg, B₆ at 0.7 Å, MgB₂ at 1.0 Å, B₆ at 1.7 Å (the cut goes through a plane of Mg₂, and leaves it partly filled, with Mg)", "on_the_relaxed_bare_face": "each element's outermost atom lies at a depth of 0.0 Å for Mg and 0.8 Å for B", "hse06_gap_eV": 2.15, "r2scan_rvv10_gap_without_spin_orbit_coupling_eV": 1.67, "spin_orbit_coupling_included": false, "bare_ionisation_energy_eV": 5.49, "bare_electron_affinity_eV": 3.34}, "film": {"formula": "WSi2", "space_group": "I4/mmm", "lattice_lengths_A": [3.204, 3.204, 7.795], "face": "(110)", "cells_in_the_ending": 1, "outer_planes_before_relaxing": "WSi₂, WSi₂ at 2.3 Å", "on_the_relaxed_bare_face": "each element's outermost atom lies at a depth of 0.0 Å for Si and 0.1 Å for W", "note": "The lattice lengths are the unstrained crystal's, and the bare levels the strained film's.", "bare_work_function_eV": 4.3}, "fit": "7 cells of WSi₂(110) on 2 of MgB₇(001), with [1-13] along [100], in 124.0 Å² and 382 atoms; the film is strained by +0.4% and +0.0% in the plane and +0.1% along its normal", "values": {"electron_barrier_eV": 0.62, "hole_barrier_eV": 1.54, "work_of_separation_J_per_m2": 2.78, "shortest_distance_across_A": 2.04, "interface_dipole_eV": 0.35}, "standard_errors": {}, "definitions": {"electron_barrier_eV": "The substrate's conduction edge less the Fermi level.", "hole_barrier_eV": "The Fermi level less the substrate's valence edge.", "work_of_separation_J_per_m2": "The energy to part the interface into two relaxed slabs, with the film still strained.", "shortest_distance_across_A": "The shortest distance between an atom of the substrate and one of the film.", "interface_dipole_eV": "How far joining raises the film's levels against the substrate's, from where a common vacuum level puts them."}, "search": ["the learned potential PET-MAD, with D3's dispersion, relaxed 32 placings, and has a work of separation of 3.04 J/m² for this one", "MgB₇ ends, before relaxing and in one cell of its face, in Mg, B₆ at 0.7 Å, MgB₂ at 1.0 Å, B₆ at 1.7 Å (the cut goes through a plane of Mg₂, and leaves it partly filled, with Mg)", "WSi₂ ends, before relaxing and in one cell of its face, in WSi₂, WSi₂ at 2.3 Å"], "other_endings": [], "bonding": "shortest distance across 2.04 Å (Si–B, the film's atom first); contacts within 1.17 times their covalent radii and 0.7 Å of both atoms' shortest: Si–B 2.4 per nm² at 2.04–2.27 Å, W–B 12.1 per nm² at 2.22–2.84 Å, Si–Mg 5.6 per nm² at 2.38–2.89 Å, W–Mg 3.2 per nm² at 2.58–2.77 Å", "structure": {"cell_A": [[-11.909, 0.0, 0.0], [-5.954, -10.416, 0.0], [0.0, 0.0, 43.2]], "symbols": "Mg B B B B B B Mg B B B B B B B B B B B B B B B B Mg B B B B B B Mg Mg B B B B B B Mg B B B B B B B B B B B B B B B B Mg B B B B B B Mg Mg B B B B B B Mg B B B B B B B B B B B B B B B B Mg B B B B B B Mg Mg B B B B B B Mg B B B B B B B B B B B B B B B B Mg B B B B B B Mg Mg B B B B B B Mg B B B B B B B B B B B B B B B B Mg B B B B B B Mg Mg B B B B B B Mg B B B B B B B B B B B B B B B B Mg B B B B B B Mg Mg B B B B B B Mg B B B B B B B B B B B B B B B B Mg B B B B B B Mg Mg B B B B B B Mg B B B B B B B B B B B B B B B B Mg B B B B B B Mg W Si Si W Si Si W Si Si W Si Si W Si Si W Si Si W Si Si W Si Si W Si Si W Si Si W Si Si W Si Si W Si Si W Si Si W Si Si W Si Si W Si Si W Si Si W Si Si W Si Si W Si Si W Si Si W Si Si W Si Si W Si Si W Si Si W Si Si W Si Si W Si Si W Si Si W Si Si W Si Si W Si Si W Si Si W Si Si W Si Si W Si Si W Si Si W Si Si W Si Si W Si Si W Si Si", "substrate_atoms": 256, "positions_from_the_learned_potential_A": [[-7.69, -7.81, 7.2], [-8.93, -9.62, 7.8], [-8.94, -6.0, 7.8], [-9.78, -0.63, 7.96], [-8.1, -4.56, 7.97], [-8.1, -0.65, 7.97], [-9.78, -4.58, 7.97], [-5.89, -2.63, 8.06], [-11.89, -6.98, 8.43], [-5.94, -8.64, 8.43], [-7.4, -9.6, 8.73], [-10.45, -6.06, 8.71], [-10.45, -9.56, 8.71], [-7.41, -6.03, 8.73], [-8.94, -1.75, 9.04], [-8.94, -3.46, 9.04], [-8.94, -8.67, 9.32], [-8.94, -6.96, 9.32], [-10.45, -0.8, 9.55], [-7.42, -4.39, 9.55], [-7.42, -0.82, 9.55], [-10.45, -4.41, 9.55], [-11.91, -3.69, 10.12], [-11.91, -1.53, 10.12], [-5.9, -7.81, 10.57], [-8.0, -9.74, 10.46], [-9.86, -5.89, 10.46], [-9.86, -9.74, 10.45], [-8.01, -5.89, 10.46], [-8.93, -0.83, 10.6], [-8.93, -4.38, 10.6], [-10.41, -2.6, 11.2], [-7.45, -2.6, 11.21], [-11.91, -4.34, 11.79], [-11.91, -0.86, 11.79], [-6.89, -5.87, 11.89], [-10.97, -9.76, 11.89], [-10.97, -5.87, 11.89], [-6.9, -9.75, 11.89], [-8.93, -7.81, 12.12], [-8.93, -1.48, 12.28], [-8.93, -3.73, 12.28], [-10.44, -4.39, 12.85], [-7.43, -0.81, 12.85], [-7.43, -4.39, 12.85], [-10.44, -0.81, 12.85], [-11.91, -6.94, 13.01], [-11.91, -8.68, 13.01], [-11.91, -3.48, 13.41], [-11.91, -1.73, 13.41], [-7.43, -6.02, 13.57], [-10.44, -9.6, 13.57], [-10.44, -6.02, 13.57], [-7.43, -9.6, 13.57], [-8.93, -8.94, 14.15], [-8.93, -6.68, 14.15], [-8.93, -2.6, 14.31], [-10.98, -4.54, 14.53], [-6.88, -0.67, 14.53], [-6.88, -4.54, 14.53], [-10.98, -0.67, 14.53], [-11.91, -6.07, 14.64], [-5.95, -9.56, 14.64], [-7.44, -7.81, 15.23], [-10.42, -7.81, 15.23], [-8.93, -9.56, 15.83], [-8.93, -6.07, 15.83], [-9.86, -0.67, 15.94], [-8.0, -4.54, 15.94], [-8.0, -0.67, 15.94], [-9.86, -4.54, 15.94], [-5.95, -2.6, 16.16], [-11.91, -6.68, 16.32], [-11.91, -8.94, 16.32], [-7.46, -9.6, 16.9], [-10.4, -6.02, 16.9], [-10.4, -9.6, 16.9], [-7.46, -6.02, 16.9], [-8.93, -1.73, 17.06], [-8.93, -3.48, 17.06], [-8.93, -8.68, 17.46], [-8.93, -6.94, 17.46], [-10.4, -0.81, 17.62], [-7.46, -4.39, 17.62], [-7.46, -0.81, 17.62], [-10.4, -4.39, 17.62], [-11.91, -3.73, 18.19], [-11.91, -1.48, 18.19], [-11.77, -7.81, 18.36], [-7.99, -9.76, 18.55], [-9.87, -5.88, 18.58], [-9.88, -9.75, 18.58], [-7.99, -5.87, 18.57], [-8.94, -0.86, 18.68], [-8.93, -4.35, 18.68], [-10.42, -2.6, 19.25], [-7.44, -2.6, 19.27], [-11.91, -4.35, 19.88], [-11.91, -0.85, 19.85], [-6.88, -5.86, 19.99], [-11.0, -9.77, 19.99], [-10.96, -5.88, 19.99], [-6.87, -9.74, 19.94], [-8.69, -7.83, 19.93], [-8.94, -1.5, 20.35], [-8.92, -3.7, 20.35], [-10.39, -4.37, 20.93], [-7.47, -0.82, 20.95], [-7.44, -4.39, 20.98], [-10.43, -0.83, 20.97], [-5.95, -6.91, 21.09], [-11.94, -8.7, 21.12], [-11.89, -3.45, 21.43], [-11.93, -1.73, 21.41], [-7.43, -6.03, 21.74], [-10.42, -9.63, 21.64], [-10.38, -5.98, 21.66], [-7.48, -9.57, 21.59], [-8.9, -8.73, 22.02], [-8.86, -6.89, 22.1], [-8.96, -2.58, 22.32], [-11.0, -4.56, 22.54], [-6.97, -0.71, 22.63], [-6.79, -4.58, 22.62], [-11.16, -0.62, 22.58], [-11.91, -6.0, 22.65], [-6.08, -9.57, 22.68], [-10.7, -7.79, 22.81], [-13.64, -7.81, 7.2], [-14.89, -9.62, 7.8], [-14.89, -6.0, 7.8], [-3.82, -0.63, 7.96], [-14.05, -4.56, 7.97], [-2.14, -0.65, 7.97], [-3.83, -4.58, 7.97], [-11.84, -2.63, 8.06], [-5.94, -6.98, 8.43], [-11.89, -8.64, 8.43], [-13.36, -9.6, 8.73], [-4.5, -6.06, 8.71], [-16.41, -9.56, 8.71], [-13.36, -6.03, 8.73], [-2.98, -1.75, 9.04], [-2.99, -3.46, 9.04], [-14.89, -8.67, 9.32], [-14.89, -6.96, 9.32], [-4.49, -0.8, 9.55], [-13.38, -4.39, 9.55], [-1.47, -0.82, 9.55], [-4.49, -4.41, 9.55], [-5.96, -3.69, 10.12], [-5.96, -1.53, 10.12], [-11.86, -7.81, 10.57], [-13.96, -9.74, 10.46], [-3.91, -5.89, 10.46], [-15.82, -9.74, 10.45], [-13.96, -5.89, 10.46], [-2.98, -0.83, 10.6], [-2.98, -4.38, 10.6], [-4.46, -2.6, 11.2], [-1.5, -2.6, 11.21], [-5.95, -4.34, 11.79], [-5.95, -0.86, 11.79], [-12.85, -5.87, 11.89], [-16.92, -9.76, 11.89], [-5.01, -5.87, 11.89], [-12.85, -9.75, 11.89], [-14.89, -7.81, 12.12], [-2.98, -1.48, 12.28], [-2.98, -3.73, 12.28], [-4.48, -4.39, 12.85], [-1.47, -0.81, 12.85], [-13.38, -4.39, 12.85], [-4.48, -0.81, 12.85], [-5.95, -6.94, 13.01], [-5.95, -8.68, 13.01], [-5.95, -3.48, 13.41], [-5.95, -1.73, 13.41], [-13.38, -6.02, 13.57], [-16.39, -9.6, 13.57], [-4.48, -6.02, 13.57], [-13.38, -9.6, 13.57], [-14.89, -8.94, 14.15], [-14.89, -6.68, 14.15], [-2.98, -2.6, 14.31], [-5.03, -4.54, 14.53], [-0.93, -0.67, 14.53], [-12.84, -4.54, 14.53], [-5.03, -0.67, 14.53], [-5.95, -6.07, 14.64], [-11.91, -9.56, 14.64], [-13.4, -7.81, 15.23], [-16.37, -7.81, 15.23], [-14.89, -9.56, 15.83], [-14.89, -6.07, 15.83], [-3.9, -0.67, 15.94], [-13.96, -4.54, 15.94], [-2.05, -0.67, 15.94], [-3.9, -4.54, 15.94], [-11.91, -2.6, 16.16], [-5.95, -6.68, 16.32], [-5.95, -8.94, 16.32], [-13.42, -9.6, 16.9], [-4.45, -6.02, 16.9], [-16.36, -9.6, 16.9], [-13.42, -6.02, 16.9], [-2.98, -1.73, 17.06], [-2.98, -3.48, 17.06], [-14.89, -8.68, 17.46], [-14.89, -6.94, 17.46], [-4.45, -0.81, 17.62], [-13.42, -4.39, 17.62], [-1.51, -0.81, 17.62], [-4.45, -4.39, 17.62], [-5.95, -3.73, 18.19], [-5.95, -1.48, 18.19], [-5.75, -7.81, 18.35], [-13.95, -9.75, 18.58], [-3.91, -5.87, 18.58], [-15.81, -9.75, 18.58], [-13.95, -5.87, 18.58], [-2.99, -0.86, 18.68], [-2.97, -4.35, 18.68], [-4.47, -2.61, 19.26], [-1.49, -2.6, 19.26], [-5.96, -4.34, 19.89], [-5.97, -0.86, 19.89], [-12.85, -5.87, 20.02], [-16.92, -9.75, 20.0], [-5.01, -5.85, 20.0], [-12.86, -9.75, 20.01], [-14.71, -7.81, 20.05], [-3.0, -1.51, 20.36], [-2.98, -3.68, 20.36], [-4.46, -4.37, 20.95], [-1.52, -0.81, 20.89], [-13.41, -4.37, 20.98], [-4.49, -0.83, 20.99], [-11.92, -6.94, 21.11], [-5.99, -8.66, 21.08], [-5.96, -3.45, 21.47], [-5.99, -1.75, 21.48], [-13.4, -6.01, 21.73], [-16.38, -9.64, 21.71], [-4.4, -5.96, 21.7], [-13.45, -9.58, 21.73], [-14.84, -8.7, 22.19], [-14.81, -6.9, 22.2], [-3.09, -2.6, 22.36], [-4.99, -4.45, 22.66], [-0.95, -0.63, 22.48], [-12.7, -4.52, 22.6], [-5.15, -0.61, 22.65], [-5.93, -6.0, 22.66], [-11.97, -9.6, 22.69], [-4.76, -7.79, 22.78], [-14.62, -10.17, 35.84], [-11.25, -0.26, 36.0], [-12.04, -9.67, 36.0], [-10.79, -9.43, 33.65], [-13.34, -9.93, 33.72], [-9.94, -0.01, 33.72], [-14.62, -10.17, 31.44], [-11.23, -0.26, 31.44], [-12.06, -9.68, 31.45], [-10.79, -9.42, 29.19], [-13.35, -9.93, 29.21], [-9.94, -0.0, 29.2], [-14.63, -10.16, 27.01], [-11.2, -0.26, 26.93], [-12.07, -9.67, 26.96], [-15.01, -7.93, 24.77], [-13.38, -9.87, 24.69], [-15.84, -10.4, 24.58], [-12.07, -2.73, 35.84], [-2.74, -3.24, 36.0], [-9.49, -2.23, 36.0], [-8.24, -1.99, 33.65], [-10.79, -2.49, 33.72], [-13.34, -2.98, 33.72], [-12.07, -2.73, 31.44], [-2.72, -3.23, 31.44], [-9.5, -2.24, 31.45], [-8.23, -2.0, 29.19], [-10.8, -2.49, 29.2], [-13.34, -2.98, 29.2], [-12.07, -2.74, 26.97], [-2.71, -3.24, 26.95], [-9.5, -2.21, 26.96], [-0.57, -0.58, 24.65], [-10.77, -2.45, 24.76], [-13.36, -3.04, 24.63], [-3.56, -5.71, 35.84], [-6.15, -6.21, 36.0], [-12.89, -5.2, 36.0], [-11.64, -4.96, 33.65], [-14.2, -5.46, 33.72], [-4.84, -5.96, 33.72], [-3.56, -5.71, 31.44], [-6.12, -6.21, 31.44], [-12.91, -5.21, 31.45], [-11.64, -4.96, 29.2], [-14.21, -5.46, 29.21], [-4.84, -5.96, 29.2], [-3.57, -5.71, 26.99], [-6.13, -6.21, 26.88], [-12.93, -5.21, 26.96], [-4.0, -3.54, 24.77], [-14.25, -5.47, 24.66], [-4.81, -5.95, 24.72], [-6.96, -8.69, 35.84], [-9.55, -9.19, 36.0], [-16.29, -8.18, 36.0], [-15.04, -7.94, 33.65], [-5.69, -8.44, 33.72], [-8.24, -8.93, 33.72], [-6.96, -8.69, 31.44], [-9.53, -9.19, 31.44], [-16.31, -8.19, 31.45], [-15.05, -7.94, 29.2], [-5.7, -8.44, 29.19], [-8.23, -8.94, 29.21], [-6.96, -8.7, 26.97], [-9.5, -9.18, 26.93], [-16.32, -8.19, 26.93], [-7.37, -6.35, 24.55], [-5.92, -8.55, 24.73], [-8.46, -8.74, 24.03], [-4.41, -1.25, 35.84], [-7.0, -1.75, 36.0], [-1.83, -0.74, 36.0], [-0.58, -0.5, 33.65], [-3.14, -1.0, 33.72], [-5.69, -1.49, 33.72], [-4.41, -1.25, 31.44], [-6.97, -1.75, 31.44], [-1.85, -0.75, 31.45], [-0.59, -0.51, 29.2], [-3.14, -1.0, 29.2], [-5.68, -1.49, 29.2], [-4.4, -1.25, 26.97], [-6.95, -1.72, 26.94], [-1.84, -0.75, 26.94], [-10.87, -9.47, 24.8], [-3.12, -0.98, 24.74], [-5.62, -1.53, 24.63], [-7.81, -4.22, 35.84], [-10.4, -4.73, 36.0], [-5.23, -3.72, 36.0], [-3.99, -3.48, 33.65], [-6.54, -3.97, 33.72], [-9.09, -4.47, 33.72], [-7.81, -4.22, 31.44], [-10.38, -4.72, 31.44], [-5.25, -3.73, 31.45], [-3.99, -3.48, 29.2], [-6.55, -3.97, 29.19], [-9.07, -4.46, 29.2], [-7.81, -4.22, 26.92], [-10.36, -4.69, 26.96], [-5.26, -3.73, 26.93], [-8.2, -1.88, 24.78], [-6.57, -3.83, 24.59], [-9.1, -4.35, 24.64], [-11.22, -7.2, 35.84], [-13.8, -7.7, 36.0], [-8.64, -6.69, 36.0], [-7.39, -6.45, 33.65], [-9.94, -6.95, 33.72], [-12.49, -7.45, 33.72], [-11.22, -7.2, 31.44], [-13.78, -7.7, 31.44], [-8.65, -6.7, 31.45], [-7.39, -6.45, 29.19], [-9.95, -6.95, 29.22], [-12.49, -7.44, 29.22], [-11.22, -7.16, 26.99], [-13.78, -7.69, 26.97], [-8.61, -6.69, 26.98], [-11.63, -4.95, 24.71], [-9.86, -6.86, 24.94], [-12.51, -7.4, 24.72]], "relaxed_positions_A": [[-7.69, -7.81, 7.2], [-8.93, -9.62, 7.8], [-8.94, -6.0, 7.8], [-9.78, -0.63, 7.96], [-8.1, -4.56, 7.97], [-8.1, -0.65, 7.97], [-9.78, -4.58, 7.97], [-5.89, -2.63, 8.06], [-11.89, -6.98, 8.43], [-5.94, -8.64, 8.43], [-7.4, -9.6, 8.73], [-10.45, -6.06, 8.71], [-10.45, -9.56, 8.71], [-7.41, -6.03, 8.73], [-8.94, -1.75, 9.04], [-8.94, -3.46, 9.04], [-8.94, -8.67, 9.32], [-8.94, -6.96, 9.32], [-10.45, -0.8, 9.55], [-7.42, -4.39, 9.55], [-7.42, -0.82, 9.55], [-10.45, -4.41, 9.55], [-11.91, -3.69, 10.12], [-11.91, -1.53, 10.12], [-5.9, -7.81, 10.57], [-8.0, -9.74, 10.46], [-9.86, -5.89, 10.46], [-9.86, -9.74, 10.45], [-8.01, -5.89, 10.46], [-8.93, -0.83, 10.6], [-8.93, -4.38, 10.6], [-10.41, -2.6, 11.2], [-7.45, -2.6, 11.21], [-11.91, -4.34, 11.79], [-11.91, -0.86, 11.79], [-6.89, -5.87, 11.89], [-10.97, -9.76, 11.89], [-10.97, -5.87, 11.89], [-6.9, -9.75, 11.89], [-8.93, -7.81, 12.12], [-8.93, -1.48, 12.28], [-8.93, -3.73, 12.28], [-10.44, -4.39, 12.85], [-7.43, -0.81, 12.85], [-7.43, -4.39, 12.85], [-10.44, -0.81, 12.85], [-11.91, -6.94, 13.01], [-11.91, -8.68, 13.01], [-11.91, -3.48, 13.41], [-11.91, -1.73, 13.41], [-7.43, -6.02, 13.57], [-10.44, -9.6, 13.57], [-10.44, -6.02, 13.57], [-7.43, -9.6, 13.57], [-8.93, -8.94, 14.15], [-8.93, -6.68, 14.15], [-8.93, -2.6, 14.31], [-10.98, -4.54, 14.53], [-6.88, -0.67, 14.53], [-6.88, -4.54, 14.53], [-10.98, -0.67, 14.53], [-11.91, -6.07, 14.64], [-5.95, -9.56, 14.64], [-7.44, -7.81, 15.23], [-10.42, -7.81, 15.23], [-8.93, -9.56, 15.83], [-8.93, -6.07, 15.83], [-9.86, -0.67, 15.94], [-8.0, -4.54, 15.94], [-8.0, -0.67, 15.94], [-9.86, -4.54, 15.94], [-5.95, -2.6, 16.16], [-11.91, -6.68, 16.32], [-11.91, -8.94, 16.32], [-7.46, -9.6, 16.9], [-10.4, -6.02, 16.9], [-10.4, -9.6, 16.9], [-7.46, -6.02, 16.9], [-8.93, -1.73, 17.06], [-8.93, -3.48, 17.06], [-8.93, -8.68, 17.46], [-8.93, -6.94, 17.46], [-10.4, -0.81, 17.62], [-7.46, -4.39, 17.62], [-7.46, -0.81, 17.62], [-10.4, -4.39, 17.62], [-11.91, -3.73, 18.19], [-11.91, -1.48, 18.19], [-11.74, -7.82, 18.35], [-8.0, -9.76, 18.56], [-9.86, -5.87, 18.58], [-9.87, -9.75, 18.58], [-8.0, -5.86, 18.58], [-8.94, -0.86, 18.68], [-8.93, -4.34, 18.68], [-10.43, -2.6, 19.29], [-7.43, -2.6, 19.3], [-11.9, -4.35, 19.9], [-11.91, -0.84, 19.87], [-6.88, -5.85, 20.01], [-11.0, -9.76, 20.0], [-10.95, -5.88, 20.01], [-6.88, -9.73, 19.95], [-8.65, -7.79, 20.04], [-8.95, -1.45, 20.34], [-8.92, -3.74, 20.35], [-10.39, -4.39, 20.94], [-7.47, -0.8, 20.95], [-7.43, -4.39, 20.98], [-10.44, -0.8, 20.97], [-5.95, -6.91, 21.09], [-11.94, -8.7, 21.13], [-11.88, -3.46, 21.47], [-11.91, -1.71, 21.45], [-7.42, -6.03, 21.75], [-10.41, -9.63, 21.65], [-10.35, -5.99, 21.69], [-7.49, -9.56, 21.6], [-8.91, -8.76, 22.08], [-8.84, -6.88, 22.21], [-8.93, -2.57, 22.29], [-10.99, -4.58, 22.57], [-6.97, -0.71, 22.63], [-6.77, -4.57, 22.63], [-11.14, -0.58, 22.62], [-11.93, -6.01, 22.67], [-6.11, -9.56, 22.69], [-10.71, -7.81, 22.86], [-13.64, -7.81, 7.2], [-14.89, -9.62, 7.8], [-14.89, -6.0, 7.8], [-3.82, -0.63, 7.96], [-14.05, -4.56, 7.97], [-2.14, -0.65, 7.97], [-3.83, -4.58, 7.97], [-11.84, -2.63, 8.06], [-5.94, -6.98, 8.43], [-11.89, -8.64, 8.43], [-13.36, -9.6, 8.73], [-4.5, -6.06, 8.71], [-16.41, -9.56, 8.71], [-13.36, -6.03, 8.73], [-2.98, -1.75, 9.04], [-2.99, -3.46, 9.04], [-14.89, -8.67, 9.32], [-14.89, -6.96, 9.32], [-4.49, -0.8, 9.55], [-13.38, -4.39, 9.55], [-1.47, -0.82, 9.55], [-4.49, -4.41, 9.55], [-5.96, -3.69, 10.12], [-5.96, -1.53, 10.12], [-11.86, -7.81, 10.57], [-13.96, -9.74, 10.46], [-3.91, -5.89, 10.46], [-15.82, -9.74, 10.45], [-13.96, -5.89, 10.46], [-2.98, -0.83, 10.6], [-2.98, -4.38, 10.6], [-4.46, -2.6, 11.2], [-1.5, -2.6, 11.21], [-5.95, -4.34, 11.79], [-5.95, -0.86, 11.79], [-12.85, -5.87, 11.89], [-16.92, -9.76, 11.89], [-5.01, -5.87, 11.89], [-12.85, -9.75, 11.89], [-14.89, -7.81, 12.12], [-2.98, -1.48, 12.28], [-2.98, -3.73, 12.28], [-4.48, -4.39, 12.85], [-1.47, -0.81, 12.85], [-13.38, -4.39, 12.85], [-4.48, -0.81, 12.85], [-5.95, -6.94, 13.01], [-5.95, -8.68, 13.01], [-5.95, -3.48, 13.41], [-5.95, -1.73, 13.41], [-13.38, -6.02, 13.57], [-16.39, -9.6, 13.57], [-4.48, -6.02, 13.57], [-13.38, -9.6, 13.57], [-14.89, -8.94, 14.15], [-14.89, -6.68, 14.15], [-2.98, -2.6, 14.31], [-5.03, -4.54, 14.53], [-0.93, -0.67, 14.53], [-12.84, -4.54, 14.53], [-5.03, -0.67, 14.53], [-5.95, -6.07, 14.64], [-11.91, -9.56, 14.64], [-13.4, -7.81, 15.23], [-16.37, -7.81, 15.23], [-14.89, -9.56, 15.83], [-14.89, -6.07, 15.83], [-3.9, -0.67, 15.94], [-13.96, -4.54, 15.94], [-2.05, -0.67, 15.94], [-3.9, -4.54, 15.94], [-11.91, -2.6, 16.16], [-5.95, -6.68, 16.32], [-5.95, -8.94, 16.32], [-13.42, -9.6, 16.9], [-4.45, -6.02, 16.9], [-16.36, -9.6, 16.9], [-13.42, -6.02, 16.9], [-2.98, -1.73, 17.06], [-2.98, -3.48, 17.06], [-14.89, -8.68, 17.46], [-14.89, -6.94, 17.46], [-4.45, -0.81, 17.62], [-13.42, -4.39, 17.62], [-1.51, -0.81, 17.62], [-4.45, -4.39, 17.62], [-5.95, -3.73, 18.19], [-5.95, -1.48, 18.19], [-5.76, -7.81, 18.35], [-13.96, -9.75, 18.58], [-3.9, -5.87, 18.58], [-15.81, -9.75, 18.59], [-13.95, -5.87, 18.58], [-2.99, -0.86, 18.68], [-2.97, -4.34, 18.68], [-4.48, -2.6, 19.29], [-1.47, -2.6, 19.3], [-5.95, -4.35, 19.9], [-5.97, -0.85, 19.91], [-12.85, -5.87, 20.03], [-16.93, -9.73, 20.01], [-5.0, -5.86, 20.01], [-12.86, -9.74, 20.02], [-14.67, -7.81, 20.07], [-2.99, -1.48, 20.35], [-2.97, -3.72, 20.35], [-4.46, -4.38, 20.95], [-1.51, -0.8, 20.9], [-13.4, -4.37, 20.98], [-4.49, -0.82, 20.98], [-11.92, -6.94, 21.12], [-6.0, -8.65, 21.07], [-5.95, -3.46, 21.48], [-5.98, -1.73, 21.5], [-13.41, -6.02, 21.75], [-16.38, -9.61, 21.72], [-4.39, -5.98, 21.69], [-13.46, -9.57, 21.75], [-14.86, -8.7, 22.21], [-14.82, -6.89, 22.21], [-3.17, -2.62, 22.34], [-4.97, -4.45, 22.66], [-0.96, -0.63, 22.5], [-12.7, -4.51, 22.62], [-5.14, -0.6, 22.68], [-5.91, -5.99, 22.7], [-11.98, -9.6, 22.72], [-4.78, -7.78, 22.84], [-14.65, -10.2, 35.93], [-11.28, -0.29, 36.08], [-12.07, -9.69, 36.09], [-10.82, -9.45, 33.73], [-13.37, -9.95, 33.8], [-9.97, -0.03, 33.81], [-14.65, -10.2, 31.53], [-11.25, -0.28, 31.53], [-12.08, -9.7, 31.53], [-10.81, -9.45, 29.26], [-13.38, -9.95, 29.26], [-9.96, -0.03, 29.27], [-14.64, -10.2, 27.06], [-11.22, -0.3, 26.97], [-12.1, -9.7, 27.0], [-15.04, -7.97, 24.82], [-13.41, -9.93, 24.75], [-15.88, -10.47, 24.54], [-12.09, -2.76, 35.93], [-2.77, -3.26, 36.08], [-9.52, -2.25, 36.09], [-8.27, -2.01, 33.73], [-10.82, -2.51, 33.8], [-13.37, -3.01, 33.81], [-12.09, -2.76, 31.53], [-2.75, -3.26, 31.53], [-9.53, -2.26, 31.53], [-8.26, -2.02, 29.27], [-10.83, -2.51, 29.27], [-13.37, -3.0, 29.28], [-12.1, -2.77, 27.05], [-2.73, -3.26, 26.98], [-9.53, -2.24, 27.01], [-0.56, -0.67, 24.69], [-10.82, -2.49, 24.85], [-13.38, -3.07, 24.63], [-3.59, -5.73, 35.93], [-6.17, -6.24, 36.08], [-12.92, -5.23, 36.09], [-11.67, -4.99, 33.73], [-14.22, -5.49, 33.8], [-4.86, -5.98, 33.81], [-3.59, -5.74, 31.53], [-6.15, -6.24, 31.53], [-12.93, -5.24, 31.53], [-11.67, -5.0, 29.27], [-14.24, -5.49, 29.27], [-4.86, -5.98, 29.26], [-3.59, -5.74, 27.03], [-6.15, -6.23, 26.93], [-12.97, -5.23, 27.01], [-4.02, -3.56, 24.79], [-14.31, -5.52, 24.71], [-4.88, -5.97, 24.72], [-6.99, -8.71, 35.93], [-9.58, -9.22, 36.08], [-16.32, -8.21, 36.09], [-15.07, -7.97, 33.73], [-5.72, -8.46, 33.8], [-8.27, -8.96, 33.81], [-6.99, -8.71, 31.53], [-9.55, -9.21, 31.53], [-16.34, -8.21, 31.53], [-15.07, -7.96, 29.28], [-5.73, -8.47, 29.23], [-8.26, -8.96, 29.28], [-6.98, -8.73, 27.01], [-9.53, -9.2, 26.98], [-16.35, -8.22, 26.97], [-7.42, -6.38, 24.62], [-5.93, -8.59, 24.77], [-8.55, -8.67, 24.08], [-4.44, -1.27, 35.93], [-7.02, -1.78, 36.08], [-1.86, -0.77, 36.09], [-0.61, -0.53, 33.73], [-3.16, -1.02, 33.8], [-5.71, -1.52, 33.81], [-4.44, -1.27, 31.53], [-7.0, -1.77, 31.53], [-1.88, -0.77, 31.53], [-0.61, -0.53, 29.26], [-3.17, -1.03, 29.25], [-5.7, -1.52, 29.26], [-4.42, -1.28, 27.01], [-6.99, -1.75, 26.98], [-1.87, -0.78, 26.95], [-10.91, -9.54, 24.84], [-3.15, -1.02, 24.74], [-5.67, -1.57, 24.7], [-7.84, -4.25, 35.93], [-10.43, -4.75, 36.08], [-5.26, -3.74, 36.09], [-4.01, -3.5, 33.73], [-6.57, -4.0, 33.8], [-9.12, -4.49, 33.81], [-7.84, -4.25, 31.53], [-10.4, -4.75, 31.53], [-5.28, -3.75, 31.53], [-4.02, -3.5, 29.27], [-6.57, -4.0, 29.25], [-9.1, -4.49, 29.26], [-7.84, -4.24, 26.97], [-10.39, -4.72, 27.0], [-5.28, -3.76, 26.97], [-8.24, -1.92, 24.81], [-6.61, -3.86, 24.62], [-9.15, -4.36, 24.63], [-11.24, -7.22, 35.93], [-13.83, -7.73, 36.08], [-8.66, -6.72, 36.09], [-7.42, -6.48, 33.73], [-9.97, -6.98, 33.8], [-12.52, -7.47, 33.81], [-11.24, -7.22, 31.53], [-13.81, -7.72, 31.53], [-8.68, -6.73, 31.53], [-7.41, -6.48, 29.25], [-9.97, -6.97, 29.26], [-12.52, -7.47, 29.28], [-11.25, -7.19, 27.01], [-13.82, -7.73, 27.01], [-8.64, -6.72, 27.0], [-11.67, -4.98, 24.74], [-9.89, -6.81, 24.95], [-12.56, -7.45, 24.78]], "largest_force_eV_per_A": 0.068}, "notes_on_the_results": {"warnings": ["Alone, the slab of MgB₇ has states deep in its gap, as a face that isn't fully reconstructed does. Its bare levels, the dipole and the work may therefore be far from a real surface's, and so may the line-up where the crystals hardly bond."]}, "run_times": ["structure search with the learned potential PET-MAD and D3 (382 atoms): 1,205 s on 16 vCPUs (AMD EPYC).", "r²SCAN+rVV10 potentials and edges of a bulk crystal in our DFT code (32 atoms): 11 s on 16 vCPUs (Intel Xeon).", "HSE06 band edges of a bulk crystal in our DFT code (32 atoms): 22 s on 16 vCPUs (Intel Xeon).", "r²SCAN+rVV10 relaxation of a slab in our DFT code, 3 runs (126 to 382 atoms): 393 to 2,003 s each on 16 vCPUs (Intel Xeon).", "r²SCAN+rVV10 single point of a slab in our DFT code (382 atoms): 532 s on 60 vCPUs (AMD EPYC).", "r²SCAN+rVV10 single point of a slab in our DFT code, 2 runs (126 to 256 atoms): 103 to 318 s each on 16 vCPUs (Intel Xeon)."]}